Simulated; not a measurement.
{"series": "Ag clusters on bare monoclinic HfO₂(-111)", "what_changes": "the number of atoms", "about": "These values are gathered from the members' own records, and the series may have further members that aren't given here. A pair of members is compared in the methods that have both. The methods disagree on it if two put it in opposite orders, each by more than any stated margin, and it's otherwise too close to tell if one is within that margin. Signs are counted likewise. A percentage is null where the mean size is within the margin. Agreement between methods doesn't show that they're right.", "quantities": [{"quantity": "binding of the last atom, against a lone adatom, in eV", "methods_and_checks": ["Slab DFT in our DFT code, on the lowest flat and heaped clusters that a search with learned potentials and DFT found. Each semilocal method relaxed those, and any hybrid's or VASP's values are single points. A positive binding is a gain. One that breaks or much stretches a bond of the slab counts as reacted, and is used only where no other was found, or where most clusters react. A cluster is heaped if an atom sits on top of others, or stands over 1.2 Å above one and clearly further from the slab, so an upright one counts. Any other is called flat, and can be tilted, puckered or even three-dimensional. Either may be a saddle. This method missed our own marks against measurements. In r²SCAN+rVV10, dimers' binding on metals had a median error of 47% (0.09 eV; always guessing the measured median gives 34%), too strong in 6 of 14, with the right sign in 10 of 11 changes over 0.1 eV. Lone atoms' binding, nearly all on metals, had a median error of 26% (0.53 eV; always guessing the measured median gives 15%), too strong in 21 of 26, with the right sign in 48 of 62 changes over 0.1 eV. Whether the flat cluster of six is the lower gave the observed wetting in 50 of 59 pairs, and wrongly said 'wets' in 9 and 'does not wet' in 0, while guessing that metals alone are wetted gets 50. No nitride, silica or passivated face was among these. The search can miss a form's lowest cluster, and the slab, its mesh or a sheet's cell can be too small. A search of twice the effort from another seed, on 25 random pairs whose surface mostly stays intact, ended over 0.1 eV lower for 8 of 129 structures and as much higher for 1 (by at most 1.2 eV, or 11% of that one's binding against free atoms). It found 6 forms that the first hadn't, and missed 3. With a denser mesh (and a metal one layer thicker) or a wider sheet, the binding per atom of 12 clusters of four against free atoms moved by at most 0.09 eV (2%). Heaped less flat moved by at most 0.11 eV (10% of its mean size), but for one case whose new search missed the lowest heap, by 2.0 eV."], "members": [{"member": "2 atoms", "r²SCAN+rVV10": 1.69, "PBEsol": 1.89, "rev-vdW-DF2": 1.79, "HSE06+D3(BJ)": 1.73}, {"member": "3 atoms", "r²SCAN+rVV10": 0.76, "PBEsol": 0.86, "rev-vdW-DF2": 0.66}, {"member": "4 atoms", "r²SCAN+rVV10": 1.55, "PBEsol": 1.69, "rev-vdW-DF2": 1.6}, {"member": "5 atoms", "r²SCAN+rVV10": 1.05, "PBEsol": 1.16, "rev-vdW-DF2": 0.96}, {"member": "6 atoms", "note": "Its flat form's atoms differ in height by 0.9 Å, so that form isn't a level layer.", "r²SCAN+rVV10": 1.66, "PBEsol": 1.88, "rev-vdW-DF2": 1.75}], "agreement": {"margin": 0.05, "all methods": {"on_each_member's_sign": {"agree": 5, "disagree": 0}, "on_each_pair's_order": {"agree": 9, "disagree": 0, "too_close_to_tell": 1}}, "PBEsol against r²SCAN+rVV10": {"on_each_member's_sign": {"agree": 5, "disagree": 0}, "on_each_pair's_order": {"agree": 9, "disagree": 0, "too_close_to_tell": 1}, "mean_difference": 0.154, "mean_absolute_difference_as_percent_of_the_mean_size": 11.5, "mean_absolute_difference_in_changes_between_members_as_percent_of_their_mean_size": 13.4}, "rev-vdW-DF2 against r²SCAN+rVV10": {"on_each_member's_sign": {"agree": 5, "disagree": 0}, "on_each_pair's_order": {"agree": 9, "disagree": 0, "too_close_to_tell": 1}, "mean_difference": 0.01, "mean_absolute_difference_as_percent_of_the_mean_size": 6.4, "mean_absolute_difference_in_changes_between_members_as_percent_of_their_mean_size": 23.5}}}, {"quantity": "energy per atom over the bulk metal, in eV", "methods_and_checks": ["Slab DFT in our DFT code, on the lowest flat and heaped clusters that a search with learned potentials and DFT found. Each semilocal method relaxed those, and any hybrid's or VASP's values are single points. A positive binding is a gain. One that breaks or much stretches a bond of the slab counts as reacted, and is used only where no other was found, or where most clusters react. A cluster is heaped if an atom sits on top of others, or stands over 1.2 Å above one and clearly further from the slab, so an upright one counts. Any other is called flat, and can be tilted, puckered or even three-dimensional. Either may be a saddle. This method missed our own marks against measurements. In r²SCAN+rVV10, dimers' binding on metals had a median error of 47% (0.09 eV; always guessing the measured median gives 34%), too strong in 6 of 14, with the right sign in 10 of 11 changes over 0.1 eV. Lone atoms' binding, nearly all on metals, had a median error of 26% (0.53 eV; always guessing the measured median gives 15%), too strong in 21 of 26, with the right sign in 48 of 62 changes over 0.1 eV. Whether the flat cluster of six is the lower gave the observed wetting in 50 of 59 pairs, and wrongly said 'wets' in 9 and 'does not wet' in 0, while guessing that metals alone are wetted gets 50. No nitride, silica or passivated face was among these. The search can miss a form's lowest cluster, and the slab, its mesh or a sheet's cell can be too small. A search of twice the effort from another seed, on 25 random pairs whose surface mostly stays intact, ended over 0.1 eV lower for 8 of 129 structures and as much higher for 1 (by at most 1.2 eV, or 11% of that one's binding against free atoms). It found 6 forms that the first hadn't, and missed 3. With a denser mesh (and a metal one layer thicker) or a wider sheet, the binding per atom of 12 clusters of four against free atoms moved by at most 0.09 eV (2%). Heaped less flat moved by at most 0.11 eV (10% of its mean size), but for one case whose new search missed the lowest heap, by 2.0 eV."], "members": [{"member": "2 atoms", "r²SCAN+rVV10": 1.34, "PBEsol": 1.38, "rev-vdW-DF2": 1.18}, {"member": "3 atoms", "r²SCAN+rVV10": 1.37, "PBEsol": 1.4, "rev-vdW-DF2": 1.26}, {"member": "4 atoms", "r²SCAN+rVV10": 1.19, "PBEsol": 1.21, "rev-vdW-DF2": 1.06}, {"member": "5 atoms", "r²SCAN+rVV10": 1.18, "PBEsol": 1.2, "rev-vdW-DF2": 1.07}, {"member": "6 atoms", "note": "Its flat form's atoms differ in height by 0.9 Å, so that form isn't a level layer.", "r²SCAN+rVV10": 1.07, "PBEsol": 1.08, "rev-vdW-DF2": 0.95}], "agreement": {"margin": 0.04, "all methods": {"on_each_member's_sign": {"agree": 5, "disagree": 0}, "on_each_pair's_order": {"agree": 8, "disagree": 0, "too_close_to_tell": 2}}, "PBEsol against r²SCAN+rVV10": {"on_each_member's_sign": {"agree": 5, "disagree": 0}, "on_each_pair's_order": {"agree": 8, "disagree": 0, "too_close_to_tell": 2}, "mean_difference": 0.024, "mean_absolute_difference_as_percent_of_the_mean_size": 2.0, "mean_absolute_difference_in_changes_between_members_as_percent_of_their_mean_size": 9.2}, "rev-vdW-DF2 against r²SCAN+rVV10": {"on_each_member's_sign": {"agree": 5, "disagree": 0}, "on_each_pair's_order": {"agree": 8, "disagree": 0, "too_close_to_tell": 2}, "mean_difference": -0.126, "mean_absolute_difference_as_percent_of_the_mean_size": 10.2, "mean_absolute_difference_in_changes_between_members_as_percent_of_their_mean_size": 15.8}}}, {"quantity": "heaped less flat, for the whole cluster (positive if flat is lower), in eV", "methods_and_checks": ["Slab DFT in our DFT code, on the lowest flat and heaped clusters that a search with learned potentials and DFT found. Each semilocal method relaxed those, and any hybrid's or VASP's values are single points. A positive binding is a gain. One that breaks or much stretches a bond of the slab counts as reacted, and is used only where no other was found, or where most clusters react. A cluster is heaped if an atom sits on top of others, or stands over 1.2 Å above one and clearly further from the slab, so an upright one counts. Any other is called flat, and can be tilted, puckered or even three-dimensional. Either may be a saddle. This method missed our own marks against measurements. In r²SCAN+rVV10, dimers' binding on metals had a median error of 47% (0.09 eV; always guessing the measured median gives 34%), too strong in 6 of 14, with the right sign in 10 of 11 changes over 0.1 eV. Lone atoms' binding, nearly all on metals, had a median error of 26% (0.53 eV; always guessing the measured median gives 15%), too strong in 21 of 26, with the right sign in 48 of 62 changes over 0.1 eV. Whether the flat cluster of six is the lower gave the observed wetting in 50 of 59 pairs, and wrongly said 'wets' in 9 and 'does not wet' in 0, while guessing that metals alone are wetted gets 50. No nitride, silica or passivated face was among these. The search can miss a form's lowest cluster, and the slab, its mesh or a sheet's cell can be too small. A search of twice the effort from another seed, on 25 random pairs whose surface mostly stays intact, ended over 0.1 eV lower for 8 of 129 structures and as much higher for 1 (by at most 1.2 eV, or 11% of that one's binding against free atoms). It found 6 forms that the first hadn't, and missed 3. With a denser mesh (and a metal one layer thicker) or a wider sheet, the binding per atom of 12 clusters of four against free atoms moved by at most 0.09 eV (2%). Heaped less flat moved by at most 0.11 eV (10% of its mean size), but for one case whose new search missed the lowest heap, by 2.0 eV."], "members": [{"member": "3 atoms", "r²SCAN+rVV10": 0.32, "PBEsol": 0.2, "rev-vdW-DF2": 0.13}, {"member": "4 atoms", "r²SCAN+rVV10": 0.25, "PBEsol": 0.14, "rev-vdW-DF2": 0.12, "HSE06+D3(BJ)": 0.18}, {"member": "5 atoms", "r²SCAN+rVV10": 0.33, "PBEsol": 0.18, "rev-vdW-DF2": 0.18}, {"member": "6 atoms", "note": "Its flat form's atoms differ in height by 0.9 Å, so that form isn't a level layer.", "r²SCAN+rVV10": -0.05, "PBEsol": -0.04, "rev-vdW-DF2": -0.08, "HSE06+D3(BJ)": 0.0}], "agreement": {"margin": 0.05, "all methods": {"on_each_member's_sign": {"agree": 3, "disagree": 0, "too_close_to_tell": 1}, "on_each_pair's_order": {"agree": 3, "disagree": 0, "too_close_to_tell": 3}}, "PBEsol against r²SCAN+rVV10": {"on_each_member's_sign": {"agree": 3, "disagree": 0, "too_close_to_tell": 1}, "on_each_pair's_order": {"agree": 4, "disagree": 0, "too_close_to_tell": 2}, "mean_difference": -0.0925, "mean_absolute_difference_as_percent_of_the_mean_size": 41.1, "mean_absolute_difference_in_changes_between_members_as_percent_of_their_mean_size": 40.5}, "rev-vdW-DF2 against r²SCAN+rVV10": {"on_each_member's_sign": {"agree": 3, "disagree": 0, "too_close_to_tell": 1}, "on_each_pair's_order": {"agree": 4, "disagree": 0, "too_close_to_tell": 2}, "mean_difference": -0.125, "mean_absolute_difference_as_percent_of_the_mean_size": 52.6, "mean_absolute_difference_in_changes_between_members_as_percent_of_their_mean_size": 41.3}, "HSE06+D3(BJ) against r²SCAN+rVV10": {"on_each_member's_sign": {"agree": 1, "disagree": 0, "too_close_to_tell": 1}, "on_each_pair's_order": {"agree": 1, "disagree": 0}, "mean_difference": -0.01, "mean_absolute_difference_as_percent_of_the_mean_size": 40.0, "mean_absolute_difference_in_changes_between_members_as_percent_of_their_mean_size": 40.0}}}]}